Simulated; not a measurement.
{"property": "local vibrational modes of a defect", "host": "wurtzite AlN", "formula": "AlN", "defect": "O on a site of N paired with Zr on a site of Al", "symbol": "O_N–Zr_Al", "charge": "0", "space_group_of_the_host": "P6_3mc", "series": ["Local modes of O on a site of N paired with another defect, in wurtzite AlN", "Local modes of O_N–Zr_Al in wurtzite AlN, by charge", "Local modes of O_N–Zr_Al(0) across hosts"], "method": "Every value is calculated by DFT, and not measured, in the plane-wave PAW program VASP 6.6.1, and is in the meta-GGA r²SCAN unless it's under another method's name. The cell has 72 sites, on the lattice of r²SCAN in our DFT code, with one mean-value k-point, a cutoff of 500 eV and the PAW files Al, N_GW_new, O_GW_new and Zr_sv_GW. Each run began with a rough one in PBEsol. The form and spin that it starts from were the lowest at this charge in HSE06, in a search of many sites, shapes and spins in our DFT code, on an earlier build, in which this charge is stable for some Fermi levels. That leaves out states whose carrier spreads into the host's bands. Such a search misses a lower form in about 4% of cases. r²SCAN relaxed that start, and moved the light atom (O#1) by ±0.02 Å along three axes. The other force constants began as the perfect supercell's in r²SCAN, with guessed springs for new bonds. Those that a local mode needs were then calculated, by further moves along it, until at least 95% of it lay along calculated moves. That analysis is by our own code. To compare methods, the screened hybrid HSE06 and the GGAs PBEsol and RPBE were each set to relax the defect in that cell, and to move one light atom there along its stiffest axis. All keep that one lattice. Each method's own would change its values. There is no dispersion term, spin–orbit coupling, temperature or zero-point expansion of the lattice.", "lab_check": "For modes of heavier atoms, r²SCAN passed a check against 45 measured lines in semiconductors, with none in an oxide. It found no mode for one. Its harmonic values of the rest were 2.0% off on average and 9% at worst, and its changes between defects in one host were 8% off, with the right sign in 269 of the 270 that were over 3%. HSE06 was about 2% off, and PBEsol and RPBE 3 to 4% too low. Over both H and heavier atoms, 45 isotope shifts were 4.6% off. Most of the measured lines were read in abstracts, reviews and tables, and no mode in a gap of the host's bands was among them.", "known_error": "In 95 defects in oxides, nitrides and other crystals with wide gaps, a cell of about twice this size changed local modes by 0.5% on average and 2.6% at most, but for one that relaxed otherwise. A 2×2×2 k-mesh changed those of about 120 defects by 0.2% on average and 3% at most. Harder PAW files at 950 eV changed 115 defects' modes by 0.5% on average and 7% at most. Moving every atom changed three defects' by at most 0.2%. A mode near a band's edge can count as local in one cell and not in another, and one can be missed if it's weakly localised, above all in a gap, or if it lies mostly on a displaced neighbour. Under 1,000 cm⁻¹ HSE06's values, which come from its forces, are now and then rough. ", "definitions": "A local mode here lies outside the perfect crystal's phonon bands (over 1% above their top, or in a gap and 2.5% clear of them), and has at least 30% of its kinetic energy on the light atoms and their neighbours. The defect's other atoms may have modes of their own, which are given apart, and only where they were calculated and lie over 2% above the bands. The point group is that of the atoms within about 3 Å of the defect, to 0.05 Å. Modes that it makes degenerate are given as one, at their mean, since the cell's shape and its k-points can split them, and can lower the point group too. Wavenumbers are harmonic unless they're called anharmonic, and are for each element's commonest isotope. Whether a mode shows in infrared absorption or Raman scattering isn't calculated. A light atom's force constants and own wavenumbers are with every other atom held, along its three principal axes, and aren't lines of a spectrum. Its quartiles are those of the wavenumbers among which its kinetic energy along that axis is shared once all atoms move. Inside the host's bands these are rough, since they rest mostly on the perfect crystal's force constants, and are no sharp lines. A small v is a vacancy.", "notes": ["In the search another spin lay within about 0.1 eV, so its spin is undecided."], "structure_in_r²SCAN": {"shape": "One Zr lies 0.35 Å from a 4-fold site of Al, with 4 N at 2.10 to 2.72 Å and 1 O at 2.20 Å. One O lies 0.48 Å from a 4-fold site of N, with 3 Al at 1.82 to 1.99 Å and 1 Zr at 2.20 Å. Those two atoms are 2.20 Å apart.", "point_group": "Cs", "atoms_Å": {"O#1": "0.000 0.000 0.000", "Al#2": "1.625 0.548 0.596", "Al#3": "-1.628 0.542 0.598", "Al#4": "-0.001 -0.491 -1.933", "Zr#5": "0.001 -2.194 0.215"}, "largest_force_left_eV/Å": 0.005}, "electrons_in_r²SCAN": {"net_spin_μB": 2, "moments_in_the_atoms'_spheres_μB": {"O#1": 0.06, "Zr#5": 0.7}, "least_gap_within_one_spin_at_the_k_point_eV": 1.36, "energies_of_other_net_spins_above_it_unrelaxed_eV": {"0 μB, with every electron paired (opposed spins weren't tried, and may lie lower)": 0.52, "4 μB": 5.17}}, "top_of_the_host's_phonon_bands_in_r²SCAN": "898 cm⁻¹, from the force constants of a perfect cell of 160 sites. Those lack the long-range field of the longest longitudinal optical waves, which may lie higher, or in a gap. Without that field a gap among the optical bands can also close, and a mode in it then isn't listed.", "local_modes": "In r²SCAN none was found about O#1, whose motion is shared among the host's own modes, or only weakly localised.", "light_atoms_in_r²SCAN": [{"atom": "O#1", "neighbours_Å": {"Al#2": 1.816, "Al#3": 1.817, "Al#4": 1.994, "Zr#5": 2.205}, "principal_axes": [{"axis": "-1.00 0.01 0.00", "force_constant_eV/Å²": 22.5, "own_wavenumber_cm⁻¹": 618, "quartiles_cm⁻¹": [470, 670, 710]}, {"axis": "0.01 0.98 0.22", "force_constant_eV/Å²": 16.5, "own_wavenumber_cm⁻¹": 530, "quartiles_cm⁻¹": [490, 540, 560]}, {"axis": "0.00 -0.22 0.98", "force_constant_eV/Å²": 7.56, "own_wavenumber_cm⁻¹": 358, "quartiles_cm⁻¹": [260, 350, 410]}]}], "own_wavenumber_of_O#1_along_its_stiffest_axis": {"by_method_cm⁻¹": {"r²SCAN": 618, "HSE06": 596, "PBEsol": 587, "RPBE": 600, "r²SCAN with harder PAW files at 950 eV": 618}, "methods'_range_as_%_of_their_mean": 5.2}, "bonds_by_method_Å": {"mean from O#1 to Al#2 and Al#3": {"r²SCAN": 1.816, "HSE06": 1.826, "PBEsol": 1.83, "RPBE": 1.827, "r²SCAN with harder PAW files at 950 eV": 1.816}}, "host_crystal": {"primitive_cell_Å": ["3.1071 0.0000 0.0000", "-1.5536 2.6908 0.0000", "0.0000 0.0000 4.9789"], "supercell_matrices": {"72 sites": [[-3, -1, -1], [3, 1, -1], [0, -3, 1]]}}, "run_times": ["r²SCAN relaxation, force constants and local modes, in VASP, in the small cell (72 atoms): 870 s on 16 vCPUs (AMD EPYC).", "HSE06 relaxation and displacements, in VASP, in the small cell (72 atoms): 1,923 s on 32 vCPUs (AMD EPYC).", "PBEsol relaxation and displacements, in VASP, in the small cell (72 atoms): 331 s on 16 vCPUs (AMD EPYC).", "RPBE relaxation and displacements, in VASP, in the small cell (72 atoms): 371 s on 16 vCPUs (AMD EPYC).", "r²SCAN relaxation and displacements, in VASP, in the small cell, with harder PAW files at 950 eV (72 atoms): 1,139 s on 16 vCPUs (Intel Xeon).", "r²SCAN single point at another spin, in VASP, in the small cell, 2 runs (72 atoms): 90 to 184 s each on 16 vCPUs (AMD EPYC, Intel Xeon)."]}